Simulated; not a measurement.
{"series": "Adsorption of compounds of Ru on amorphous HfO₂ with 6.7 OH per nm²", "what_changes": "the ligands", "about": "These values are gathered from the members' own records, and the series may have further members that aren't given here. A pair of members is compared in the methods that have both. The methods disagree on it if two put it in opposite orders, each by more than any stated margin, and it's otherwise too close to tell if one is within that margin. Signs are counted likewise. A percentage is null where the mean size is within the margin. Agreement between methods doesn't show that they're right.", "quantities": [{"quantity": "adsorption energy, in eV", "methods_and_checks": ["Plane-wave PAW DFT, with one adsorbate in a periodic slab's cell. A learned potential proposed the poses, r²SCAN+rVV10 relaxed the best, and the other functionals took its lowest structure, which they relaxed again on metals and left as it was elsewhere, so another form may be lower in them. Each value is for the lowest structure found in which the adsorbate stays whole, counted from the clean slab and the free adsorbate, and is negative for binding. A member that reacted in every start, or in effect in its lowest structure, is missing. Reactions weren't searched for and no barrier was calculated, so a member with no remark on a lower product may be only metastable too. Members can also differ in their cell, as each one's coverage shows, and unlike surfaces in their slab's thickness and in how fully they're ended."], "members": [{"member": "RuO4", "note": "0.8 per nm²; O bonded to the surface's Hf at 2.46 Å, reaching below the outermost atoms; its class is unchecked against measurements; its own record has a doubt", "r²SCAN+rVV10": -0.91, "rev-vdW-DF2": -0.65, "RPBE-D3": -0.67, "HSE06-D3": -0.76}, {"member": "RuCp2", "note": "0.8 per nm²; no bond to the surface, reaching below the outermost atoms; its class is unchecked against measurements", "r²SCAN+rVV10": -1.05, "rev-vdW-DF2": -0.86, "RPBE-D3": -1.1, "HSE06-D3": -1.22, "ωB97M-V": -1.14}, {"member": "Ru(chd)(CO)3", "note": "0.8 per nm²; C partly bonded to the surface's Hf at 3.15 Å, hydrogen-bonded, reaching below the outermost atoms; its class is unchecked against measurements", "r²SCAN+rVV10": -1.05, "rev-vdW-DF2": -0.84, "RPBE-D3": -1.06, "HSE06-D3": -1.26, "ωB97M-V": -1.13}, {"member": "RuCpEt(CO)2", "note": "0.8 per nm²; hydrogen-bonded, reaching below the outermost atoms; its class is unchecked against measurements", "r²SCAN+rVV10": -1.1, "rev-vdW-DF2": -0.92, "RPBE-D3": -1.18, "HSE06-D3": -1.34, "ωB97M-V": -1.18}, {"member": "Ru(dmbd)(CO)3", "note": "0.8 per nm²; hydrogen-bonded, reaching below the outermost atoms; its class is unchecked against measurements", "r²SCAN+rVV10": -1.09, "rev-vdW-DF2": -0.86, "RPBE-D3": -1.06, "HSE06-D3": -1.31, "ωB97M-V": -1.18}, {"member": "Ru(C6H6)(chd)", "note": "0.8 per nm²; no bond to the surface, reaching below the outermost atoms; its class is unchecked against measurements", "r²SCAN+rVV10": -1.24, "rev-vdW-DF2": -1.01, "RPBE-D3": -1.3, "HSE06-D3": -1.52, "ωB97M-V": -1.39}, {"member": "Ru(EtCp)2", "note": "0.8 per nm²; no bond to the surface, reaching below the outermost atoms; its class is unchecked against measurements", "r²SCAN+rVV10": -1.4, "rev-vdW-DF2": -1.16, "RPBE-D3": -1.44, "HSE06-D3": -1.64, "ωB97M-V": -1.52}, {"member": "Ru(EtCp)(dmpd)", "note": "0.8 per nm²; no bond to the surface, reaching below the outermost atoms; its class is unchecked against measurements", "r²SCAN+rVV10": -1.43, "rev-vdW-DF2": -1.15, "RPBE-D3": -1.39, "HSE06-D3": -1.64, "ωB97M-V": -1.55}, {"member": "Ru(acac)3", "note": "0.4 per nm²; Ru bonded to the surface's O at 2.09 Å, hydrogen-bonded, with 1 Ru–O bond much stretched, reaching below the outermost atoms; its class is unchecked against measurements; its own record has a doubt", "r²SCAN+rVV10": -1.72, "rev-vdW-DF2": -1.22, "RPBE-D3": -1.34, "HSE06-D3": -1.97, "ωB97M-V": -1.94}], "agreement": {"margin": 0.05, "all methods": {"on_each_member's_sign": {"agree": 9, "disagree": 0}, "on_each_pair's_order": {"agree": 26, "disagree": 1, "too_close_to_tell": 9}}, "rev-vdW-DF2 against r²SCAN+rVV10": {"on_each_member's_sign": {"agree": 9, "disagree": 0}, "on_each_pair's_order": {"agree": 29, "disagree": 0, "too_close_to_tell": 7}, "mean_difference": 0.258, "mean_absolute_difference_as_percent_of_the_mean_size": 21.1, "mean_absolute_difference_in_changes_between_members_as_percent_of_their_mean_size": 31.7}, "RPBE-D3 against r²SCAN+rVV10": {"on_each_member's_sign": {"agree": 9, "disagree": 0}, "on_each_pair's_order": {"agree": 26, "disagree": 1, "too_close_to_tell": 9}, "mean_difference": 0.05, "mean_absolute_difference_as_percent_of_the_mean_size": 8.5, "mean_absolute_difference_in_changes_between_members_as_percent_of_their_mean_size": 57.2}, "HSE06-D3 against r²SCAN+rVV10": {"on_each_member's_sign": {"agree": 9, "disagree": 0}, "on_each_pair's_order": {"agree": 29, "disagree": 0, "too_close_to_tell": 7}, "mean_difference": -0.186, "mean_absolute_difference_as_percent_of_the_mean_size": 17.9, "mean_absolute_difference_in_changes_between_members_as_percent_of_their_mean_size": 39.2}, "ωB97M-V against r²SCAN+rVV10": {"on_each_member's_sign": {"agree": 8, "disagree": 0}, "on_each_pair's_order": {"agree": 21, "disagree": 0, "too_close_to_tell": 7}, "mean_difference": -0.119, "mean_absolute_difference_as_percent_of_the_mean_size": 9.4, "mean_absolute_difference_in_changes_between_members_as_percent_of_their_mean_size": 18.9}}}]}